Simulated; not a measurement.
{"series": "Diffusion of Zr along interfaces of Cu (fcc)", "what_changes": "the liner or cap", "about": "These values are gathered from the members' own records, and the series may have further members that aren't given here. A pair of members is compared in the methods that have both. The methods disagree on it if two put it in opposite orders, each by more than any stated margin, and it's otherwise too close to tell if one is within that margin. Signs are counted likewise. A percentage is null where the mean size is within the margin. Agreement between methods doesn't show that they're right.", "quantities": [{"quantity": "activation energy in the easiest direction, in eV", "methods_and_checks": [{"for": ["coincidence interface of Cu(001) with TiN(001)", "coincidence interface of Cu(111) with Al-terminated α-Al2O3(0001)", "coincidence interface of Cu(111) with C-terminated 3C-SiC(-1-1-1)", "coincidence interface of Cu(111) with N-terminated TiN(111)", "coincidence interface of Cu(111) with N-terminated WC-type TaN(0001)", "coincidence interface of Cu(111) with N-terminated wurtzite AlN(000-1)", "coincidence interface of Cu(111) with O-terminated α-quartz SiO2(0001)", "coincidence interface of Cu(111) with Ru(0001)", "coincidence interface of Cu(111) with Si-terminated 3C-SiC(111)", "coincidence interface of Cu(111) with Ta-terminated WC-type TaN(0001)", "coincidence interface of Cu(111) with Ta-terminated trigonal Ta2N(0001)", "coincidence interface of Cu(111) with Ti(0001)", "coincidence interface of Cu(111) with Ti-terminated TiN(111)", "coincidence interface of Cu(111) with bcc Ta(110)", "coincidence interface of Cu(111) with β-Si3N4(0001)"], "about": "r²SCAN forms and saddles in the DFT code, from a learned potential's search, with the other methods as single points on those structures, scaled to their own lattices. They're at 0 K, with one defect in a small periodic cell. Each activation energy counts from the lowest state in its own cell, so an interface that binds the mover can have a higher one than the crystal and still carry more. H, B, C, N and O were made to travel only as interstitials. Guests weren't tried inside the liner or cap. This sort missed its lab check, of activation energies along wires' interfaces. Differences between liners or caps were off by 0.39 eV, or 128% of their measured size. Real liners and caps are often amorphous, and ours are crystals."}, {"for": ["coincidence interface of Cu(111) with two sheets of graphene"], "about": "r²SCAN+rVV10 forms and saddles in the DFT code, from a learned potential's search, with the other methods as single points on those structures, scaled to their own lattices. They're at 0 K, with one defect in a small periodic cell. Each activation energy counts from the lowest state in its own cell, so an interface that binds the mover can have a higher one than the crystal and still carry more. H, B, C, N and O were made to travel only as interstitials. Guests weren't tried inside the liner or cap. This sort missed its lab check, of activation energies along wires' interfaces. Differences between liners or caps were off by 0.39 eV, or 128% of their measured size. Real liners and caps are often amorphous, and ours are crystals."}], "members": [{"member": "coincidence interface of Cu(001) with TiN(001)", "note": "For Zr as an interstitial, or on a site beside an interstitial Cu atom, at the interface: in this narrow cell it can travel through its periodic image, by a closed row of displaced atoms or by leaving a part of itself behind, which is no lone defect's route. Such forms, and the hops whose proposed paths do so, were set aside. ", "r²SCAN": 1.24, "PBEsol": 1.3, "RPBE": 1.36}, {"member": "coincidence interface of Cu(111) with Al-terminated α-Al2O3(0001)", "note": "For Zr in place of Cu, with one Cu vacancy, at the interface: in its lowest form the two sides have sheared by 0.4 Å, which one defect couldn't do to a wide interface, so its energy depends on the cell's coverage. For Zr as an interstitial, or on a site beside an interstitial Cu atom, at the interface: the host can rebuild around it into a structure that is 0.55 eV lower in r²SCAN, at the relaxations' settings. That was set aside, so its forms here are only metastable, and a route through rebuilt ones might have a lower top. ", "r²SCAN": 2.62, "PBEsol": 2.63, "RPBE": 1.9}, {"member": "coincidence interface of Cu(111) with C-terminated 3C-SiC(-1-1-1)", "note": "For Zr in place of Cu, with one Cu vacancy, at the interface: in this narrow cell it can travel through its periodic image, by a closed row of displaced atoms or by leaving a part of itself behind, which is no lone defect's route. Such forms, and the hops whose proposed paths do so, were set aside. ", "r²SCAN": 2.03, "PBEsol": 2.14, "RPBE": 1.78}, {"member": "coincidence interface of Cu(111) with N-terminated TiN(111)", "note": "For Zr on a site, at the interface: in its lowest form the two sides have sheared by 0.5 Å, which one defect couldn't do to a wide interface, so its energy depends on the cell's coverage. For Zr in place of Cu, with one Cu vacancy, at the interface: in this narrow cell it can travel through its periodic image, by a closed row of displaced atoms or by leaving a part of itself behind, which is no lone defect's route. Such forms, and the hops whose proposed paths do so, were set aside. For Zr in place of Cu, with one Cu vacancy, at the interface: in its lowest form the two sides have sheared by 0.4 Å, which one defect couldn't do to a wide interface, so its energy depends on the cell's coverage. For Zr as an interstitial, or on a site beside an interstitial Cu atom, at the interface: in this narrow cell it can travel through its periodic image, by a closed row of displaced atoms or by leaving a part of itself behind, which is no lone defect's route. Such forms, and the hops whose proposed paths do so, were set aside. For Zr as an interstitial, or on a site beside an interstitial Cu atom, at the interface: in its lowest form the two sides have sheared by 0.4 Å, which one defect couldn't do to a wide interface, so its energy depends on the cell's coverage.", "r²SCAN": 1.5, "PBEsol": 1.49, "RPBE": 1.55}, {"member": "coincidence interface of Cu(111) with N-terminated WC-type TaN(0001)", "note": "For Zr on a site, at the interface: in its lowest form the two sides have sheared by 0.4 Å, which one defect couldn't do to a wide interface, so its energy depends on the cell's coverage. For Zr in place of Cu, with one Cu vacancy, at the interface: its highest hop along [-101] moves 10 atoms at once, by 11.1 Å in all, in a cell only 8.8 Å wide, so its barrier may depend on that width.", "r²SCAN": 1.51, "PBEsol": 1.53, "RPBE": 1.57}, {"member": "coincidence interface of Cu(111) with N-terminated wurtzite AlN(000-1)", "note": "For Zr as an interstitial, or on a site beside an interstitial Cu atom, at the interface: in this narrow cell it can travel through its periodic image, by a closed row of displaced atoms or by leaving a part of itself behind, which is no lone defect's route. Such forms, and the hops whose proposed paths do so, were set aside. For Zr as an interstitial, or on a site beside an interstitial Cu atom, at the interface: its highest hop along [-101] moves 4 atoms at once, by 7.8 Å in all, in a cell only 9.1 Å wide, so its barrier may depend on that width. ", "r²SCAN": 1.75, "PBEsol": 1.85, "RPBE": 1.74}, {"member": "coincidence interface of Cu(111) with O-terminated α-quartz SiO2(0001)", "note": "For Zr as an interstitial, or on a site beside an interstitial Cu atom, at the interface: in this narrow cell it can travel through its periodic image, by a closed row of displaced atoms or by leaving a part of itself behind, which is no lone defect's route. Such forms, and the hops whose proposed paths do so, were set aside. For Zr as an interstitial, or on a site beside an interstitial Cu atom, at the interface: at its highest point along [-101] the two sides have sheared by 0.4 Å, which one defect couldn't do to a wide interface, so that barrier may depend on the cell's width.", "r²SCAN": 2.39, "PBEsol": 2.5, "RPBE": 2.42}, {"member": "coincidence interface of Cu(111) with Ru(0001)", "note": "This cell has three times the area of our usual one for this interface, in which a defect can join its own image, so other movers' values in that one aren't strictly comparable.", "r²SCAN": 1.63, "PBEsol": 1.72, "RPBE": 1.37}, {"member": "coincidence interface of Cu(111) with Si-terminated 3C-SiC(111)", "note": "For Zr in place of Cu, with one Cu vacancy, at the interface: in this narrow cell it can travel through its periodic image, by a closed row of displaced atoms or by leaving a part of itself behind, which is no lone defect's route. Such forms, and the hops whose proposed paths do so, were set aside. For Zr in place of Cu, with one Cu vacancy, at the interface: at its highest point in either direction the two sides have sheared by 0.5 Å, which one defect couldn't do to a wide interface, so that barrier may depend on the cell's width.", "r²SCAN": 1.97, "PBEsol": 2.1, "RPBE": 1.74}, {"member": "coincidence interface of Cu(111) with Ta-terminated WC-type TaN(0001)", "PBEsol": 0.99, "RPBE": 0.79}, {"member": "coincidence interface of Cu(111) with Ta-terminated trigonal Ta2N(0001)", "note": "This cell has three times the area of our usual one for this interface, in which a defect can join its own image, so other movers' values in that one aren't strictly comparable.", "r²SCAN": 1.49, "PBEsol": 1.54, "RPBE": 1.35}, {"member": "coincidence interface of Cu(111) with Ti(0001)", "note": "For Zr in place of Cu, with one Cu vacancy, at the interface: in its lowest form the two sides have sheared by 0.4 Å, which one defect couldn't do to a wide interface, so its energy depends on the cell's coverage. For Zr in place of Cu, with one Cu vacancy, at the interface: its highest hop along [-101] moves 5 atoms at once, by 7.1 Å in all, in a cell only 8.8 Å wide, so its barrier may depend on that width. For Zr as an interstitial, or on a site beside an interstitial Cu atom, at the interface: in this narrow cell its displaced atoms can form a row that closes on its own image, which is no lone defect. Such forms were set aside, with the hops whose proposed paths pass them, though one such form lies 0.97 eV lower in r²SCAN, at the relaxations' settings. For Zr as an interstitial, or on a site beside an interstitial Cu atom, at the interface: the host can rebuild around it into a structure that is 0.19 eV lower in r²SCAN, at the relaxations' settings. That was set aside, so its forms here are only metastable, and a route through rebuilt ones might have a lower top.", "r²SCAN": 1.12, "PBEsol": 1.21, "RPBE": 1.05}, {"member": "coincidence interface of Cu(111) with Ti-terminated TiN(111)", "note": "For Zr in place of Cu, with one Cu vacancy, at the interface: in this narrow cell it can travel through its periodic image, by a closed row of displaced atoms or by leaving a part of itself behind, which is no lone defect's route. Such forms, and the hops whose proposed paths do so, were set aside. For Zr in place of Cu, with one Cu vacancy, at the interface: its highest hop along [-101] moves 7 atoms at once, by 9.2 Å in all, in a cell only 8.8 Å wide, so its barrier may depend on that width.", "r²SCAN": 1.15, "PBEsol": 1.29, "RPBE": 1.08}, {"member": "coincidence interface of Cu(111) with bcc Ta(110)", "note": "For Zr in place of Cu, with one Cu vacancy, at the interface: in this narrow cell it can travel through its periodic image, by a closed row of displaced atoms or by leaving a part of itself behind, which is no lone defect's route. Such forms, and the hops whose proposed paths do so, were set aside, though one such form lies 0.54 eV lower in r²SCAN, at the relaxations' settings. ", "r²SCAN": 1.61, "PBEsol": 1.71, "RPBE": 1.44}, {"member": "coincidence interface of Cu(111) with two sheets of graphene", "note": "For Zr on a site, at the interface: in RPBE+D4, the program warns that its dispersion energy at its lowest form may not compare with other structures'. For Zr in place of Cu, with one Cu vacancy, at the interface: in RPBE+D4, the program warns that its dispersion energy at its lowest form may not compare with other structures'. For Zr in place of Cu, with one Cu vacancy, at the interface: in RPBE+D4, the point that the search took for its top along [-101] lies under its lowest form or another point of that route, so no barrier is given, nor any value that this route might decide. For Zr in place of Cu, with one Cu vacancy, at the interface: in RPBE+D4, the program warns that its dispersion energy at its highest point along [-101] may not compare with other structures'. For Zr as an interstitial, or on a site beside an interstitial Cu atom, at the interface: in RPBE+D4, the program warns that its dispersion energy at its lowest form may not compare with other structures'.", "r²SCAN+rVV10": 1.8, "rev-vdW-DF2": 1.69}, {"member": "coincidence interface of Cu(111) with β-Si3N4(0001)", "note": "For Zr in place of Cu, with one Cu vacancy, at the interface: in this narrow cell it can travel through its periodic image, by a closed row of displaced atoms or by leaving a part of itself behind, which is no lone defect's route. Such forms, and the hops whose proposed paths do so, were set aside. For Zr in place of Cu, with one Cu vacancy, at the interface: its highest hop along [-101] moves 4 atoms at once, by 9.6 Å in all, in a cell only 7.6 Å wide, so its barrier may depend on that width.", "r²SCAN": 1.91, "PBEsol": 1.8, "RPBE": 1.54}]}, {"quantity": "segregation energy of the lowest state, in eV (negative where it's bound)"}, {"quantity": "activation energy in the easiest direction less the perfect crystal's, in eV", "methods_and_checks": [{"for": ["coincidence interface of Cu(001) with TiN(001)", "coincidence interface of Cu(111) with Al-terminated α-Al2O3(0001)", "coincidence interface of Cu(111) with C-terminated 3C-SiC(-1-1-1)", "coincidence interface of Cu(111) with N-terminated TiN(111)", "coincidence interface of Cu(111) with N-terminated WC-type TaN(0001)", "coincidence interface of Cu(111) with N-terminated wurtzite AlN(000-1)", "coincidence interface of Cu(111) with O-terminated α-quartz SiO2(0001)", "coincidence interface of Cu(111) with Ru(0001)", "coincidence interface of Cu(111) with Si-terminated 3C-SiC(111)", "coincidence interface of Cu(111) with Ta-terminated WC-type TaN(0001)", "coincidence interface of Cu(111) with Ta-terminated trigonal Ta2N(0001)", "coincidence interface of Cu(111) with Ti(0001)", "coincidence interface of Cu(111) with Ti-terminated TiN(111)", "coincidence interface of Cu(111) with bcc Ta(110)", "coincidence interface of Cu(111) with β-Si3N4(0001)"], "about": "r²SCAN forms and saddles in the DFT code, from a learned potential's search, with the other methods as single points on those structures, scaled to their own lattices. They're at 0 K, with one defect in a small periodic cell. Each activation energy counts from the lowest state in its own cell, so an interface that binds the mover can have a higher one than the crystal and still carry more. H, B, C, N and O were made to travel only as interstitials. Guests weren't tried inside the liner or cap. This sort missed its lab check, of activation energies along wires' interfaces. Differences between liners or caps were off by 0.39 eV, or 128% of their measured size. Real liners and caps are often amorphous, and ours are crystals."}, {"for": ["coincidence interface of Cu(111) with two sheets of graphene"], "about": "r²SCAN+rVV10 forms and saddles in the DFT code, from a learned potential's search, with the other methods as single points on those structures, scaled to their own lattices. They're at 0 K, with one defect in a small periodic cell. Each activation energy counts from the lowest state in its own cell, so an interface that binds the mover can have a higher one than the crystal and still carry more. H, B, C, N and O were made to travel only as interstitials. Guests weren't tried inside the liner or cap. This sort missed its lab check, of activation energies along wires' interfaces. Differences between liners or caps were off by 0.39 eV, or 128% of their measured size. Real liners and caps are often amorphous, and ours are crystals."}], "members": [{"member": "coincidence interface of Cu(001) with TiN(001)", "note": "For Zr as an interstitial, or on a site beside an interstitial Cu atom, at the interface: in this narrow cell it can travel through its periodic image, by a closed row of displaced atoms or by leaving a part of itself behind, which is no lone defect's route. Such forms, and the hops whose proposed paths do so, were set aside. ", "r²SCAN": -0.32, "RPBE": -0.03}, {"member": "coincidence interface of Cu(111) with Al-terminated α-Al2O3(0001)", "note": "For Zr in place of Cu, with one Cu vacancy, at the interface: in its lowest form the two sides have sheared by 0.4 Å, which one defect couldn't do to a wide interface, so its energy depends on the cell's coverage. For Zr as an interstitial, or on a site beside an interstitial Cu atom, at the interface: the host can rebuild around it into a structure that is 0.55 eV lower in r²SCAN, at the relaxations' settings. That was set aside, so its forms here are only metastable, and a route through rebuilt ones might have a lower top. ", "r²SCAN": 1.07, "PBEsol": 0.96, "RPBE": 0.51}, {"member": "coincidence interface of Cu(111) with C-terminated 3C-SiC(-1-1-1)", "note": "For Zr in place of Cu, with one Cu vacancy, at the interface: in this narrow cell it can travel through its periodic image, by a closed row of displaced atoms or by leaving a part of itself behind, which is no lone defect's route. Such forms, and the hops whose proposed paths do so, were set aside. ", "r²SCAN": 0.47, "PBEsol": 0.46, "RPBE": 0.4}, {"member": "coincidence interface of Cu(111) with N-terminated TiN(111)", "note": "For Zr on a site, at the interface: in its lowest form the two sides have sheared by 0.5 Å, which one defect couldn't do to a wide interface, so its energy depends on the cell's coverage. For Zr in place of Cu, with one Cu vacancy, at the interface: in this narrow cell it can travel through its periodic image, by a closed row of displaced atoms or by leaving a part of itself behind, which is no lone defect's route. Such forms, and the hops whose proposed paths do so, were set aside. For Zr in place of Cu, with one Cu vacancy, at the interface: in its lowest form the two sides have sheared by 0.4 Å, which one defect couldn't do to a wide interface, so its energy depends on the cell's coverage. For Zr as an interstitial, or on a site beside an interstitial Cu atom, at the interface: in this narrow cell it can travel through its periodic image, by a closed row of displaced atoms or by leaving a part of itself behind, which is no lone defect's route. Such forms, and the hops whose proposed paths do so, were set aside. For Zr as an interstitial, or on a site beside an interstitial Cu atom, at the interface: in its lowest form the two sides have sheared by 0.4 Å, which one defect couldn't do to a wide interface, so its energy depends on the cell's coverage.", "r²SCAN": -0.05, "PBEsol": -0.18, "RPBE": 0.16}, {"member": "coincidence interface of Cu(111) with N-terminated WC-type TaN(0001)", "note": "For Zr on a site, at the interface: in its lowest form the two sides have sheared by 0.4 Å, which one defect couldn't do to a wide interface, so its energy depends on the cell's coverage. For Zr in place of Cu, with one Cu vacancy, at the interface: its highest hop along [-101] moves 10 atoms at once, by 11.1 Å in all, in a cell only 8.8 Å wide, so its barrier may depend on that width.", "r²SCAN": -0.04, "PBEsol": -0.15, "RPBE": 0.19}, {"member": "coincidence interface of Cu(111) with N-terminated wurtzite AlN(000-1)", "note": "For Zr as an interstitial, or on a site beside an interstitial Cu atom, at the interface: in this narrow cell it can travel through its periodic image, by a closed row of displaced atoms or by leaving a part of itself behind, which is no lone defect's route. Such forms, and the hops whose proposed paths do so, were set aside. For Zr as an interstitial, or on a site beside an interstitial Cu atom, at the interface: its highest hop along [-101] moves 4 atoms at once, by 7.8 Å in all, in a cell only 9.1 Å wide, so its barrier may depend on that width. ", "r²SCAN": 0.2, "PBEsol": 0.18, "RPBE": 0.36}, {"member": "coincidence interface of Cu(111) with O-terminated α-quartz SiO2(0001)", "note": "For Zr as an interstitial, or on a site beside an interstitial Cu atom, at the interface: in this narrow cell it can travel through its periodic image, by a closed row of displaced atoms or by leaving a part of itself behind, which is no lone defect's route. Such forms, and the hops whose proposed paths do so, were set aside. For Zr as an interstitial, or on a site beside an interstitial Cu atom, at the interface: at its highest point along [-101] the two sides have sheared by 0.4 Å, which one defect couldn't do to a wide interface, so that barrier may depend on the cell's width.", "r²SCAN": 0.84, "PBEsol": 0.83, "RPBE": 1.03}, {"member": "coincidence interface of Cu(111) with Ru(0001)", "note": "This cell has three times the area of our usual one for this interface, in which a defect can join its own image, so other movers' values in that one aren't strictly comparable.", "r²SCAN": 0.07, "PBEsol": 0.05, "RPBE": -0.01}, {"member": "coincidence interface of Cu(111) with Si-terminated 3C-SiC(111)", "note": "For Zr in place of Cu, with one Cu vacancy, at the interface: in this narrow cell it can travel through its periodic image, by a closed row of displaced atoms or by leaving a part of itself behind, which is no lone defect's route. Such forms, and the hops whose proposed paths do so, were set aside. For Zr in place of Cu, with one Cu vacancy, at the interface: at its highest point in either direction the two sides have sheared by 0.5 Å, which one defect couldn't do to a wide interface, so that barrier may depend on the cell's width.", "r²SCAN": 0.41, "PBEsol": 0.43, "RPBE": 0.36}, {"member": "coincidence interface of Cu(111) with Ta-terminated WC-type TaN(0001)"}, {"member": "coincidence interface of Cu(111) with Ta-terminated trigonal Ta2N(0001)", "note": "This cell has three times the area of our usual one for this interface, in which a defect can join its own image, so other movers' values in that one aren't strictly comparable.", "r²SCAN": -0.06, "PBEsol": -0.13, "RPBE": -0.03}, {"member": "coincidence interface of Cu(111) with Ti(0001)", "note": "For Zr in place of Cu, with one Cu vacancy, at the interface: in its lowest form the two sides have sheared by 0.4 Å, which one defect couldn't do to a wide interface, so its energy depends on the cell's coverage. For Zr in place of Cu, with one Cu vacancy, at the interface: its highest hop along [-101] moves 5 atoms at once, by 7.1 Å in all, in a cell only 8.8 Å wide, so its barrier may depend on that width. For Zr as an interstitial, or on a site beside an interstitial Cu atom, at the interface: in this narrow cell its displaced atoms can form a row that closes on its own image, which is no lone defect. Such forms were set aside, with the hops whose proposed paths pass them, though one such form lies 0.97 eV lower in r²SCAN, at the relaxations' settings. For Zr as an interstitial, or on a site beside an interstitial Cu atom, at the interface: the host can rebuild around it into a structure that is 0.19 eV lower in r²SCAN, at the relaxations' settings. That was set aside, so its forms here are only metastable, and a route through rebuilt ones might have a lower top.", "r²SCAN": -0.44, "PBEsol": -0.46, "RPBE": -0.33}, {"member": "coincidence interface of Cu(111) with Ti-terminated TiN(111)", "note": "For Zr in place of Cu, with one Cu vacancy, at the interface: in this narrow cell it can travel through its periodic image, by a closed row of displaced atoms or by leaving a part of itself behind, which is no lone defect's route. Such forms, and the hops whose proposed paths do so, were set aside. For Zr in place of Cu, with one Cu vacancy, at the interface: its highest hop along [-101] moves 7 atoms at once, by 9.2 Å in all, in a cell only 8.8 Å wide, so its barrier may depend on that width.", "r²SCAN": -0.4, "PBEsol": -0.39, "RPBE": -0.3}, {"member": "coincidence interface of Cu(111) with bcc Ta(110)", "note": "For Zr in place of Cu, with one Cu vacancy, at the interface: in this narrow cell it can travel through its periodic image, by a closed row of displaced atoms or by leaving a part of itself behind, which is no lone defect's route. Such forms, and the hops whose proposed paths do so, were set aside, though one such form lies 0.54 eV lower in r²SCAN, at the relaxations' settings. ", "r²SCAN": 0.06, "PBEsol": 0.04, "RPBE": 0.05}, {"member": "coincidence interface of Cu(111) with two sheets of graphene", "note": "For Zr on a site, at the interface: in RPBE+D4, the program warns that its dispersion energy at its lowest form may not compare with other structures'. For Zr in place of Cu, with one Cu vacancy, at the interface: in RPBE+D4, the program warns that its dispersion energy at its lowest form may not compare with other structures'. For Zr in place of Cu, with one Cu vacancy, at the interface: in RPBE+D4, the point that the search took for its top along [-101] lies under its lowest form or another point of that route, so no barrier is given, nor any value that this route might decide. For Zr in place of Cu, with one Cu vacancy, at the interface: in RPBE+D4, the program warns that its dispersion energy at its highest point along [-101] may not compare with other structures'. For Zr as an interstitial, or on a site beside an interstitial Cu atom, at the interface: in RPBE+D4, the program warns that its dispersion energy at its lowest form may not compare with other structures'.", "r²SCAN+rVV10": 0.13, "rev-vdW-DF2": 0.2}, {"member": "coincidence interface of Cu(111) with β-Si3N4(0001)", "note": "For Zr in place of Cu, with one Cu vacancy, at the interface: in this narrow cell it can travel through its periodic image, by a closed row of displaced atoms or by leaving a part of itself behind, which is no lone defect's route. Such forms, and the hops whose proposed paths do so, were set aside. For Zr in place of Cu, with one Cu vacancy, at the interface: its highest hop along [-101] moves 4 atoms at once, by 9.6 Å in all, in a cell only 7.6 Å wide, so its barrier may depend on that width.", "r²SCAN": 0.36, "PBEsol": 0.13, "RPBE": 0.16}]}, {"quantity": "activation energy of that mover's dilute flux in the easiest direction less the perfect crystal's, in eV (with the segregation energy counted)", "methods_and_checks": [{"for": ["coincidence interface of Cu(001) with TiN(001)", "coincidence interface of Cu(111) with Al-terminated α-Al2O3(0001)", "coincidence interface of Cu(111) with C-terminated 3C-SiC(-1-1-1)", "coincidence interface of Cu(111) with N-terminated TiN(111)", "coincidence interface of Cu(111) with N-terminated WC-type TaN(0001)", "coincidence interface of Cu(111) with N-terminated wurtzite AlN(000-1)", "coincidence interface of Cu(111) with O-terminated α-quartz SiO2(0001)", "coincidence interface of Cu(111) with Ru(0001)", "coincidence interface of Cu(111) with Si-terminated 3C-SiC(111)", "coincidence interface of Cu(111) with Ta-terminated WC-type TaN(0001)", "coincidence interface of Cu(111) with Ta-terminated trigonal Ta2N(0001)", "coincidence interface of Cu(111) with Ti(0001)", "coincidence interface of Cu(111) with Ti-terminated TiN(111)", "coincidence interface of Cu(111) with bcc Ta(110)", "coincidence interface of Cu(111) with β-Si3N4(0001)"], "about": "r²SCAN forms and saddles in the DFT code, from a learned potential's search, with the other methods as single points on those structures, scaled to their own lattices. They're at 0 K, with one defect in a small periodic cell. Each activation energy counts from the lowest state in its own cell, so an interface that binds the mover can have a higher one than the crystal and still carry more. H, B, C, N and O were made to travel only as interstitials. Guests weren't tried inside the liner or cap. This sort missed its lab check, of activation energies along wires' interfaces. Differences between liners or caps were off by 0.39 eV, or 128% of their measured size. Real liners and caps are often amorphous, and ours are crystals."}, {"for": ["coincidence interface of Cu(111) with two sheets of graphene"], "about": "r²SCAN+rVV10 forms and saddles in the DFT code, from a learned potential's search, with the other methods as single points on those structures, scaled to their own lattices. They're at 0 K, with one defect in a small periodic cell. Each activation energy counts from the lowest state in its own cell, so an interface that binds the mover can have a higher one than the crystal and still carry more. H, B, C, N and O were made to travel only as interstitials. Guests weren't tried inside the liner or cap. This sort missed its lab check, of activation energies along wires' interfaces. Differences between liners or caps were off by 0.39 eV, or 128% of their measured size. Real liners and caps are often amorphous, and ours are crystals."}], "members": [{"member": "coincidence interface of Cu(001) with TiN(001)", "note": "For Zr as an interstitial, or on a site beside an interstitial Cu atom, at the interface: in this narrow cell it can travel through its periodic image, by a closed row of displaced atoms or by leaving a part of itself behind, which is no lone defect's route. Such forms, and the hops whose proposed paths do so, were set aside. ", "r²SCAN": -1.78, "PBEsol": -1.8, "RPBE": -1.5}, {"member": "coincidence interface of Cu(111) with Al-terminated α-Al2O3(0001)", "note": "For Zr in place of Cu, with one Cu vacancy, at the interface: in its lowest form the two sides have sheared by 0.4 Å, which one defect couldn't do to a wide interface, so its energy depends on the cell's coverage. For Zr as an interstitial, or on a site beside an interstitial Cu atom, at the interface: the host can rebuild around it into a structure that is 0.55 eV lower in r²SCAN, at the relaxations' settings. That was set aside, so its forms here are only metastable, and a route through rebuilt ones might have a lower top. "}, {"member": "coincidence interface of Cu(111) with C-terminated 3C-SiC(-1-1-1)", "note": "For Zr in place of Cu, with one Cu vacancy, at the interface: in this narrow cell it can travel through its periodic image, by a closed row of displaced atoms or by leaving a part of itself behind, which is no lone defect's route. Such forms, and the hops whose proposed paths do so, were set aside. ", "r²SCAN": -1.6, "PBEsol": -1.57, "RPBE": -1.56}, {"member": "coincidence interface of Cu(111) with N-terminated TiN(111)", "note": "For Zr on a site, at the interface: in its lowest form the two sides have sheared by 0.5 Å, which one defect couldn't do to a wide interface, so its energy depends on the cell's coverage. For Zr in place of Cu, with one Cu vacancy, at the interface: in this narrow cell it can travel through its periodic image, by a closed row of displaced atoms or by leaving a part of itself behind, which is no lone defect's route. Such forms, and the hops whose proposed paths do so, were set aside. For Zr in place of Cu, with one Cu vacancy, at the interface: in its lowest form the two sides have sheared by 0.4 Å, which one defect couldn't do to a wide interface, so its energy depends on the cell's coverage. For Zr as an interstitial, or on a site beside an interstitial Cu atom, at the interface: in this narrow cell it can travel through its periodic image, by a closed row of displaced atoms or by leaving a part of itself behind, which is no lone defect's route. Such forms, and the hops whose proposed paths do so, were set aside. For Zr as an interstitial, or on a site beside an interstitial Cu atom, at the interface: in its lowest form the two sides have sheared by 0.4 Å, which one defect couldn't do to a wide interface, so its energy depends on the cell's coverage.", "r²SCAN": -2.9, "PBEsol": -2.95, "RPBE": -2.8}, {"member": "coincidence interface of Cu(111) with N-terminated WC-type TaN(0001)", "note": "For Zr on a site, at the interface: in its lowest form the two sides have sheared by 0.4 Å, which one defect couldn't do to a wide interface, so its energy depends on the cell's coverage. For Zr in place of Cu, with one Cu vacancy, at the interface: its highest hop along [-101] moves 10 atoms at once, by 11.1 Å in all, in a cell only 8.8 Å wide, so its barrier may depend on that width.", "r²SCAN": -3.24, "PBEsol": -3.15, "RPBE": -2.99}, {"member": "coincidence interface of Cu(111) with N-terminated wurtzite AlN(000-1)", "note": "For Zr as an interstitial, or on a site beside an interstitial Cu atom, at the interface: in this narrow cell it can travel through its periodic image, by a closed row of displaced atoms or by leaving a part of itself behind, which is no lone defect's route. Such forms, and the hops whose proposed paths do so, were set aside. For Zr as an interstitial, or on a site beside an interstitial Cu atom, at the interface: its highest hop along [-101] moves 4 atoms at once, by 7.8 Å in all, in a cell only 9.1 Å wide, so its barrier may depend on that width. ", "r²SCAN": -2.62, "PBEsol": -2.76, "RPBE": -2.08}, {"member": "coincidence interface of Cu(111) with O-terminated α-quartz SiO2(0001)", "note": "For Zr as an interstitial, or on a site beside an interstitial Cu atom, at the interface: in this narrow cell it can travel through its periodic image, by a closed row of displaced atoms or by leaving a part of itself behind, which is no lone defect's route. Such forms, and the hops whose proposed paths do so, were set aside. For Zr as an interstitial, or on a site beside an interstitial Cu atom, at the interface: at its highest point along [-101] the two sides have sheared by 0.4 Å, which one defect couldn't do to a wide interface, so that barrier may depend on the cell's width.", "r²SCAN": -3.88, "PBEsol": -3.82, "RPBE": -3.23}, {"member": "coincidence interface of Cu(111) with Ru(0001)", "note": "This cell has three times the area of our usual one for this interface, in which a defect can join its own image, so other movers' values in that one aren't strictly comparable.", "r²SCAN": -1.07, "PBEsol": -1.0, "RPBE": -1.07}, {"member": "coincidence interface of Cu(111) with Si-terminated 3C-SiC(111)", "note": "For Zr in place of Cu, with one Cu vacancy, at the interface: in this narrow cell it can travel through its periodic image, by a closed row of displaced atoms or by leaving a part of itself behind, which is no lone defect's route. Such forms, and the hops whose proposed paths do so, were set aside. For Zr in place of Cu, with one Cu vacancy, at the interface: at its highest point in either direction the two sides have sheared by 0.5 Å, which one defect couldn't do to a wide interface, so that barrier may depend on the cell's width.", "r²SCAN": -0.66, "PBEsol": -0.58}, {"member": "coincidence interface of Cu(111) with Ta-terminated WC-type TaN(0001)"}, {"member": "coincidence interface of Cu(111) with Ta-terminated trigonal Ta2N(0001)", "note": "This cell has three times the area of our usual one for this interface, in which a defect can join its own image, so other movers' values in that one aren't strictly comparable.", "PBEsol": -0.44, "RPBE": -0.4}, {"member": "coincidence interface of Cu(111) with Ti(0001)", "note": "For Zr in place of Cu, with one Cu vacancy, at the interface: in its lowest form the two sides have sheared by 0.4 Å, which one defect couldn't do to a wide interface, so its energy depends on the cell's coverage. For Zr in place of Cu, with one Cu vacancy, at the interface: its highest hop along [-101] moves 5 atoms at once, by 7.1 Å in all, in a cell only 8.8 Å wide, so its barrier may depend on that width. For Zr as an interstitial, or on a site beside an interstitial Cu atom, at the interface: in this narrow cell its displaced atoms can form a row that closes on its own image, which is no lone defect. Such forms were set aside, with the hops whose proposed paths pass them, though one such form lies 0.97 eV lower in r²SCAN, at the relaxations' settings. For Zr as an interstitial, or on a site beside an interstitial Cu atom, at the interface: the host can rebuild around it into a structure that is 0.19 eV lower in r²SCAN, at the relaxations' settings. That was set aside, so its forms here are only metastable, and a route through rebuilt ones might have a lower top.", "r²SCAN": -0.55, "PBEsol": -0.61, "RPBE": -0.49}, {"member": "coincidence interface of Cu(111) with Ti-terminated TiN(111)", "note": "For Zr in place of Cu, with one Cu vacancy, at the interface: in this narrow cell it can travel through its periodic image, by a closed row of displaced atoms or by leaving a part of itself behind, which is no lone defect's route. Such forms, and the hops whose proposed paths do so, were set aside. For Zr in place of Cu, with one Cu vacancy, at the interface: its highest hop along [-101] moves 7 atoms at once, by 9.2 Å in all, in a cell only 8.8 Å wide, so its barrier may depend on that width.", "r²SCAN": -0.56, "PBEsol": -0.49, "RPBE": -0.52}, {"member": "coincidence interface of Cu(111) with bcc Ta(110)", "note": "For Zr in place of Cu, with one Cu vacancy, at the interface: in this narrow cell it can travel through its periodic image, by a closed row of displaced atoms or by leaving a part of itself behind, which is no lone defect's route. Such forms, and the hops whose proposed paths do so, were set aside, though one such form lies 0.54 eV lower in r²SCAN, at the relaxations' settings. ", "r²SCAN": -0.38, "PBEsol": -0.39, "RPBE": -0.42}, {"member": "coincidence interface of Cu(111) with two sheets of graphene", "note": "For Zr on a site, at the interface: in RPBE+D4, the program warns that its dispersion energy at its lowest form may not compare with other structures'. For Zr in place of Cu, with one Cu vacancy, at the interface: in RPBE+D4, the program warns that its dispersion energy at its lowest form may not compare with other structures'. For Zr in place of Cu, with one Cu vacancy, at the interface: in RPBE+D4, the point that the search took for its top along [-101] lies under its lowest form or another point of that route, so no barrier is given, nor any value that this route might decide. For Zr in place of Cu, with one Cu vacancy, at the interface: in RPBE+D4, the program warns that its dispersion energy at its highest point along [-101] may not compare with other structures'. For Zr as an interstitial, or on a site beside an interstitial Cu atom, at the interface: in RPBE+D4, the program warns that its dispersion energy at its lowest form may not compare with other structures'.", "rev-vdW-DF2": -0.62}, {"member": "coincidence interface of Cu(111) with β-Si3N4(0001)", "note": "For Zr in place of Cu, with one Cu vacancy, at the interface: in this narrow cell it can travel through its periodic image, by a closed row of displaced atoms or by leaving a part of itself behind, which is no lone defect's route. Such forms, and the hops whose proposed paths do so, were set aside. For Zr in place of Cu, with one Cu vacancy, at the interface: its highest hop along [-101] moves 4 atoms at once, by 9.6 Å in all, in a cell only 7.6 Å wide, so its barrier may depend on that width.", "r²SCAN": -1.36, "PBEsol": -1.41, "RPBE": -1.28}]}]}